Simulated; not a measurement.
{"series": "The wires of PtSi (MnP type) along [001]", "what_changes": "the diameter, and with it the cross-section's shape and any surplus element", "about": "These values are gathered from the members' own records, and the series may have further members that aren't given here. A pair of members is compared in the methods that have both. The methods disagree on it if two put it in opposite orders, each by more than any stated margin, and it's otherwise too close to tell if one is within that margin. Signs are counted likewise. A percentage is null where the mean size is within the margin. Agreement between methods doesn't show that they're right.", "quantities": [{"quantity": "the ballistic conductance per area along [001], in 1/(fΩ m²)", "methods_and_checks": ["Plane-wave DFT in VASP, for perfect, free-standing cuts through the crystal, relaxed in r²SCAN in their shortest repeat, and scaled to each other method's lattice. PBEsol+SOC has spin–orbit coupling. Sizes are nominal. The ballistic conductance counts the open channels at 300 K, and isn't a resistivity. It hasn't been checked against measurements."], "members": [{"member": "0.44 nm, of Pt3Si3", "note": "An atom moved by 2.4 Å from the ideal cut, so this has partly rebuilt itself, and may no longer have the named faces or the crystal's packing. One of PBEsol's two first relaxations ran out of steps, and might have ended lower. In r²SCAN, PBEsol, RPBE and PBEsol+SOC it has a gap, so only thermal carriers conduct, and their number is very unsure, as these functionals usually underestimate gaps. The work function is then counted from within that gap.", "r²SCAN": 0.0, "PBEsol": 0.0002, "RPBE": 0.0001, "PBEsol+SOC": 0.0072}, {"member": "0.62 nm, of Pt6Si6", "note": "An atom moved by 1.2 Å from the ideal cut, so this has partly rebuilt itself, and may no longer have the named faces or the crystal's packing. In r²SCAN, PBEsol, RPBE and PBEsol+SOC it has a gap, so only thermal carriers conduct, and their number is very unsure, as these functionals usually underestimate gaps. The work function is then counted from within that gap.", "r²SCAN": 0.0308, "PBEsol": 0.0623, "RPBE": 0.0417, "PBEsol+SOC": 0.0313}, {"member": "0.76 nm, of Pt9Si9", "note": "An atom moved by 1.5 Å from the ideal cut, so this has partly rebuilt itself, and may no longer have the named faces or the crystal's packing. In r²SCAN, PBEsol and RPBE it has a gap, so only thermal carriers conduct, and their number is very unsure, as these functionals usually underestimate gaps. The work function is then counted from within that gap.", "r²SCAN": 0.12, "PBEsol": 0.132, "RPBE": 0.173, "PBEsol+SOC": 0.244}, {"member": "0.95 nm, of Pt14Si14", "note": "An atom moved by 0.8 Å from the ideal cut, so this has partly rebuilt itself, and may no longer have the named faces or the crystal's packing. In r²SCAN, PBEsol and PBEsol+SOC it has a gap, so only thermal carriers conduct, and their number is very unsure, as these functionals usually underestimate gaps. The work function is then counted from within that gap.", "r²SCAN": 0.168, "PBEsol": 0.155, "RPBE": 0.248, "PBEsol+SOC": 0.0727}], "agreement": {"margin": 0.01, "all methods": {"on_each_member's_sign": {"agree": 3, "disagree": 0, "too_close_to_tell": 1}, "on_each_pair's_order": {"agree": 5, "disagree": 1}}, "PBEsol against r²SCAN": {"on_each_member's_sign": {"agree": 3, "disagree": 0, "too_close_to_tell": 1}, "on_each_pair's_order": {"agree": 6, "disagree": 0}, "mean_difference": 0.00767, "mean_absolute_difference_as_percent_of_the_mean_size": 17.8, "mean_absolute_difference_in_changes_between_members_as_percent_of_their_mean_size": 24.5}, "RPBE against r²SCAN": {"on_each_member's_sign": {"agree": 3, "disagree": 0, "too_close_to_tell": 1}, "on_each_pair's_order": {"agree": 6, "disagree": 0}, "mean_difference": 0.036, "mean_absolute_difference_as_percent_of_the_mean_size": 45.2, "mean_absolute_difference_in_changes_between_members_as_percent_of_their_mean_size": 47.5}, "PBEsol+SOC against r²SCAN": {"on_each_member's_sign": {"agree": 3, "disagree": 0, "too_close_to_tell": 1}, "on_each_pair's_order": {"agree": 5, "disagree": 1}, "mean_difference": 0.0091, "mean_absolute_difference_as_percent_of_the_mean_size": 71.2, "mean_absolute_difference_in_changes_between_members_as_percent_of_their_mean_size": 112.0}}}, {"quantity": "the excess energy over the bulk and any surplus element, for the nominal surface, in J/m²", "methods_and_checks": ["Plane-wave DFT in VASP, for perfect, free-standing cuts through the crystal, relaxed in r²SCAN in their shortest repeat, and scaled to each other method's lattice. PBEsol+SOC has spin–orbit coupling. Sizes are nominal. The ballistic conductance counts the open channels at 300 K, and isn't a resistivity. It hasn't been checked against measurements."], "members": [{"member": "0.44 nm, of Pt3Si3", "note": "An atom moved by 2.4 Å from the ideal cut, so this has partly rebuilt itself, and may no longer have the named faces or the crystal's packing. One of PBEsol's two first relaxations ran out of steps, and might have ended lower. In r²SCAN, PBEsol, RPBE and PBEsol+SOC it has a gap, so only thermal carriers conduct, and their number is very unsure, as these functionals usually underestimate gaps. The work function is then counted from within that gap.", "r²SCAN": 1.63, "PBEsol": 1.81, "RPBE": 1.23}, {"member": "0.62 nm, of Pt6Si6", "note": "An atom moved by 1.2 Å from the ideal cut, so this has partly rebuilt itself, and may no longer have the named faces or the crystal's packing. In r²SCAN, PBEsol, RPBE and PBEsol+SOC it has a gap, so only thermal carriers conduct, and their number is very unsure, as these functionals usually underestimate gaps. The work function is then counted from within that gap.", "r²SCAN": 1.68, "PBEsol": 1.83, "RPBE": 1.29}, {"member": "0.76 nm, of Pt9Si9", "note": "An atom moved by 1.5 Å from the ideal cut, so this has partly rebuilt itself, and may no longer have the named faces or the crystal's packing. In r²SCAN, PBEsol and RPBE it has a gap, so only thermal carriers conduct, and their number is very unsure, as these functionals usually underestimate gaps. The work function is then counted from within that gap.", "r²SCAN": 1.71, "PBEsol": 1.86, "RPBE": 1.31}, {"member": "0.95 nm, of Pt14Si14", "note": "An atom moved by 0.8 Å from the ideal cut, so this has partly rebuilt itself, and may no longer have the named faces or the crystal's packing. In r²SCAN, PBEsol and PBEsol+SOC it has a gap, so only thermal carriers conduct, and their number is very unsure, as these functionals usually underestimate gaps. The work function is then counted from within that gap.", "r²SCAN": 1.72, "PBEsol": 1.87, "RPBE": 1.34}], "agreement": {"margin": 0.03, "all methods": {"on_each_member's_sign": {"agree": 4, "disagree": 0}, "on_each_pair's_order": {"agree": 3, "disagree": 0, "too_close_to_tell": 3}}, "PBEsol against r²SCAN": {"on_each_member's_sign": {"agree": 4, "disagree": 0}, "on_each_pair's_order": {"agree": 3, "disagree": 0, "too_close_to_tell": 3}, "mean_difference": 0.158, "mean_absolute_difference_as_percent_of_the_mean_size": 9.3, "mean_absolute_difference_in_changes_between_members_as_percent_of_their_mean_size": 30.0}, "RPBE against r²SCAN": {"on_each_member's_sign": {"agree": 4, "disagree": 0}, "on_each_pair's_order": {"agree": 4, "disagree": 0, "too_close_to_tell": 2}, "mean_difference": -0.392, "mean_absolute_difference_as_percent_of_the_mean_size": 23.3, "mean_absolute_difference_in_changes_between_members_as_percent_of_their_mean_size": 23.3}}}]}